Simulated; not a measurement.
{"series": "Diffusion of the Ta interstitial along grain boundaries of TaN (WC type)", "what_changes": "the boundary", "about": "These values are gathered from the members' own records, and the series may have further members that aren't given here. A pair of members is compared in the methods that have both. The methods disagree on it if two put it in opposite orders, each by more than any stated margin, and it's otherwise too close to tell if one is within that margin. Signs are counted likewise. A percentage is null where the mean size is within the margin. Agreement between methods doesn't show that they're right.", "quantities": [{"quantity": "migration barrier in the easiest direction, in eV", "methods_and_checks": ["r²SCAN forms and saddles in the DFT code, from a learned potential's search, with the other methods as single points on those structures, scaled to their own lattices. They're at 0 K, with one defect in a small periodic cell. Each migration barrier counts from the lowest state in its own cell, so a boundary that binds the mover can have a higher one than the crystal and still carry more. A migration barrier leaves out the cost of forming the defect. No antisites were sought. Too few measurements could be compared to pass or fail our migration barriers in conducting compounds. The mean error of r²SCAN was 1.56 eV for 3 loosely measured activation energies of guests in films of TiN (205% of their size, with all of ours too high). Such measurements disagree widely, and a film may have open gaps between its grains."], "members": [{"member": "(0001) twin boundary", "r²SCAN": 3.58, "PBEsol": 3.52, "RPBE": 3.47}, {"member": "(10-12) twin boundary", "r²SCAN": 3.14, "PBEsol": 2.96, "RPBE": 2.77}, {"member": "(10-11) twin boundary", "r²SCAN": 2.01, "PBEsol": 2.04, "RPBE": 1.82}, {"member": "Σ7 (21-30) twin boundary", "r²SCAN": 2.08, "PBEsol": 1.92, "RPBE": 1.94}, {"member": "Σ13 (31-40) twin boundary", "note": "For the Ta interstitial, at the boundary: in this narrow cell it can travel through its periodic image, by a closed row of displaced atoms or by leaving a part of itself behind, which is no lone defect's route. Such forms, and the hops whose proposed paths do so, were set aside, though one such form lies 0.49 eV lower in r²SCAN, at the relaxations' settings. ", "r²SCAN": 1.99, "PBEsol": 1.65, "RPBE": 1.82}, {"member": "(10-13) twin boundary", "r²SCAN": 2.61, "PBEsol": 2.77, "RPBE": 2.46}, {"member": "(11-21) twin boundary", "r²SCAN": 0.63, "PBEsol": 0.6, "RPBE": 0.79}, {"member": "(11-22) twin boundary", "r²SCAN": 1.52, "PBEsol": 1.63, "RPBE": 1.42}], "agreement": {"margin": 0.05, "all methods": {"on_each_member's_sign": {"agree": 8, "disagree": 0}, "on_each_pair's_order": {"agree": 25, "disagree": 1, "too_close_to_tell": 2}}, "PBEsol against r²SCAN": {"on_each_member's_sign": {"agree": 8, "disagree": 0}, "on_each_pair's_order": {"agree": 25, "disagree": 1, "too_close_to_tell": 2}, "mean_difference": -0.0588, "mean_absolute_difference_as_percent_of_the_mean_size": 6.1, "mean_absolute_difference_in_changes_between_members_as_percent_of_their_mean_size": 18.1}, "RPBE against r²SCAN": {"on_each_member's_sign": {"agree": 8, "disagree": 0}, "on_each_pair's_order": {"agree": 27, "disagree": 0, "too_close_to_tell": 1}, "mean_difference": -0.134, "mean_absolute_difference_as_percent_of_the_mean_size": 7.9, "mean_absolute_difference_in_changes_between_members_as_percent_of_their_mean_size": 14.2}}}, {"quantity": "segregation energy of the lowest state, in eV (negative where it's bound)", "methods_and_checks": [{"for": ["(0001) twin boundary"], "about": "r²SCAN forms and saddles in the DFT code, from a learned potential's search, with the other methods as single points on those structures, scaled to their own lattices. They're at 0 K, with one defect in a small periodic cell. Each migration barrier counts from the lowest state in its own cell, so a boundary that binds the mover can have a higher one than the crystal and still carry more. A migration barrier leaves out the cost of forming the defect. No antisites were sought. Too few measurements could be compared to pass or fail our migration barriers in conducting compounds. The mean error of r²SCAN was 1.56 eV for 3 loosely measured activation energies of guests in films of TiN (205% of their size, with all of ours too high). Such measurements disagree widely, and a film may have open gaps between its grains."}, {"for": ["(10-12) twin boundary", "(10-11) twin boundary", "Σ7 (21-30) twin boundary", "Σ13 (31-40) twin boundary", "(10-13) twin boundary", "(11-21) twin boundary", "(11-22) twin boundary"], "about": "r²SCAN forms and saddles in the DFT code, from a learned potential's search, with the other methods as single points on those structures, scaled to their own lattices. They're at 0 K, with one defect in a small periodic cell. Each migration barrier counts from the lowest state in its own cell, so a boundary that binds the mover can have a higher one than the crystal and still carry more. A migration barrier leaves out the cost of forming the defect. No antisites were sought. Too few measurements could be compared to pass or fail our migration barriers in conducting compounds. The mean error of r²SCAN was 1.56 eV for 3 loosely measured activation energies of guests in films of TiN (205% of their size, with all of ours too high). Such measurements disagree widely, and a film may have open gaps between its grains. The perfect crystal's energy, from which a segregation energy counts, is corrected to a cell of 432 sites, by r²SCAN's change there, in every method. "}], "members": [{"member": "(0001) twin boundary", "r²SCAN": -1.23, "PBEsol": -1.43, "RPBE": -1.2}, {"member": "(10-12) twin boundary", "r²SCAN": -9.08, "PBEsol": -8.84, "RPBE": -7.89}, {"member": "(10-11) twin boundary", "r²SCAN": -3.62, "PBEsol": -3.71, "RPBE": -3.05}, {"member": "Σ7 (21-30) twin boundary", "r²SCAN": -8.96, "PBEsol": -8.72, "RPBE": -7.93}, {"member": "Σ13 (31-40) twin boundary", "note": "For the Ta interstitial, at the boundary: in this narrow cell it can travel through its periodic image, by a closed row of displaced atoms or by leaving a part of itself behind, which is no lone defect's route. Such forms, and the hops whose proposed paths do so, were set aside, though one such form lies 0.49 eV lower in r²SCAN, at the relaxations' settings. ", "r²SCAN": -8.01, "PBEsol": -7.73, "RPBE": -7.22}, {"member": "(10-13) twin boundary", "r²SCAN": -9.39, "PBEsol": -9.27, "RPBE": -8.42}, {"member": "(11-21) twin boundary", "r²SCAN": -7.79, "PBEsol": -7.98, "RPBE": -7.5}, {"member": "(11-22) twin boundary", "r²SCAN": -11.78, "PBEsol": -11.68, "RPBE": -10.57}], "agreement": {"margin": 0.05, "all methods": {"on_each_member's_sign": {"agree": 8, "disagree": 0}, "on_each_pair's_order": {"agree": 26, "disagree": 1, "too_close_to_tell": 1}}, "PBEsol against r²SCAN": {"on_each_member's_sign": {"agree": 8, "disagree": 0}, "on_each_pair's_order": {"agree": 27, "disagree": 1}, "mean_difference": 0.0625, "mean_absolute_difference_as_percent_of_the_mean_size": 2.4, "mean_absolute_difference_in_changes_between_members_as_percent_of_their_mean_size": 6.1}, "RPBE against r²SCAN": {"on_each_member's_sign": {"agree": 8, "disagree": 0}, "on_each_pair's_order": {"agree": 26, "disagree": 1, "too_close_to_tell": 1}, "mean_difference": 0.76, "mean_absolute_difference_as_percent_of_the_mean_size": 10.2, "mean_absolute_difference_in_changes_between_members_as_percent_of_their_mean_size": 13.3}}}, {"quantity": "migration barrier in the easiest direction less the perfect crystal's, in eV", "methods_and_checks": ["r²SCAN forms and saddles in the DFT code, from a learned potential's search, with the other methods as single points on those structures, scaled to their own lattices. They're at 0 K, with one defect in a small periodic cell. Each migration barrier counts from the lowest state in its own cell, so a boundary that binds the mover can have a higher one than the crystal and still carry more. A migration barrier leaves out the cost of forming the defect. No antisites were sought. Too few measurements could be compared to pass or fail our migration barriers in conducting compounds. The mean error of r²SCAN was 1.56 eV for 3 loosely measured activation energies of guests in films of TiN (205% of their size, with all of ours too high). Such measurements disagree widely, and a film may have open gaps between its grains."], "members": [{"member": "(0001) twin boundary", "r²SCAN": 3.28, "PBEsol": 3.31, "RPBE": 3.18}, {"member": "(10-12) twin boundary", "r²SCAN": 2.85, "PBEsol": 2.75, "RPBE": 2.48}, {"member": "(10-11) twin boundary", "r²SCAN": 1.72, "PBEsol": 1.83, "RPBE": 1.52}, {"member": "Σ7 (21-30) twin boundary", "r²SCAN": 1.79, "PBEsol": 1.71, "RPBE": 1.65}, {"member": "Σ13 (31-40) twin boundary", "note": "For the Ta interstitial, at the boundary: in this narrow cell it can travel through its periodic image, by a closed row of displaced atoms or by leaving a part of itself behind, which is no lone defect's route. Such forms, and the hops whose proposed paths do so, were set aside, though one such form lies 0.49 eV lower in r²SCAN, at the relaxations' settings. ", "r²SCAN": 1.7, "PBEsol": 1.44, "RPBE": 1.53}, {"member": "(10-13) twin boundary", "r²SCAN": 2.32, "PBEsol": 2.56, "RPBE": 2.17}, {"member": "(11-21) twin boundary", "r²SCAN": 0.34, "PBEsol": 0.39, "RPBE": 0.5}, {"member": "(11-22) twin boundary", "r²SCAN": 1.23, "PBEsol": 1.42, "RPBE": 1.12}], "agreement": {"margin": 0.05, "all methods": {"on_each_member's_sign": {"agree": 8, "disagree": 0}, "on_each_pair's_order": {"agree": 25, "disagree": 1, "too_close_to_tell": 2}}, "PBEsol against r²SCAN": {"on_each_member's_sign": {"agree": 8, "disagree": 0}, "on_each_pair's_order": {"agree": 25, "disagree": 1, "too_close_to_tell": 2}, "mean_difference": 0.0225, "mean_absolute_difference_as_percent_of_the_mean_size": 7.0, "mean_absolute_difference_in_changes_between_members_as_percent_of_their_mean_size": 18.1}, "RPBE against r²SCAN": {"on_each_member's_sign": {"agree": 8, "disagree": 0}, "on_each_pair's_order": {"agree": 27, "disagree": 0, "too_close_to_tell": 1}, "mean_difference": -0.135, "mean_absolute_difference_as_percent_of_the_mean_size": 9.2, "mean_absolute_difference_in_changes_between_members_as_percent_of_their_mean_size": 14.4}}}, {"quantity": "activation energy of that mover's dilute flux in the easiest direction less the perfect crystal's, in eV (with the segregation energy counted)", "methods_and_checks": [{"for": ["(0001) twin boundary"], "about": "r²SCAN forms and saddles in the DFT code, from a learned potential's search, with the other methods as single points on those structures, scaled to their own lattices. They're at 0 K, with one defect in a small periodic cell. Each migration barrier counts from the lowest state in its own cell, so a boundary that binds the mover can have a higher one than the crystal and still carry more. A migration barrier leaves out the cost of forming the defect. No antisites were sought. Too few measurements could be compared to pass or fail our migration barriers in conducting compounds. The mean error of r²SCAN was 1.56 eV for 3 loosely measured activation energies of guests in films of TiN (205% of their size, with all of ours too high). Such measurements disagree widely, and a film may have open gaps between its grains."}, {"for": ["(10-12) twin boundary", "(10-11) twin boundary", "Σ7 (21-30) twin boundary", "Σ13 (31-40) twin boundary", "(10-13) twin boundary", "(11-21) twin boundary", "(11-22) twin boundary"], "about": "r²SCAN forms and saddles in the DFT code, from a learned potential's search, with the other methods as single points on those structures, scaled to their own lattices. They're at 0 K, with one defect in a small periodic cell. Each migration barrier counts from the lowest state in its own cell, so a boundary that binds the mover can have a higher one than the crystal and still carry more. A migration barrier leaves out the cost of forming the defect. No antisites were sought. Too few measurements could be compared to pass or fail our migration barriers in conducting compounds. The mean error of r²SCAN was 1.56 eV for 3 loosely measured activation energies of guests in films of TiN (205% of their size, with all of ours too high). Such measurements disagree widely, and a film may have open gaps between its grains. The perfect crystal's energy, from which a segregation energy counts, is corrected to a cell of 432 sites, by r²SCAN's change there, in every method. "}], "members": [{"member": "(0001) twin boundary", "r²SCAN": 2.06, "PBEsol": 1.89, "RPBE": 1.98}, {"member": "(10-12) twin boundary", "r²SCAN": -6.22, "PBEsol": -6.09, "RPBE": -5.41}, {"member": "(10-11) twin boundary", "r²SCAN": -1.9, "PBEsol": -1.88, "RPBE": -1.53}, {"member": "Σ7 (21-30) twin boundary", "r²SCAN": -7.17, "PBEsol": -7.01, "RPBE": -6.28}, {"member": "Σ13 (31-40) twin boundary", "note": "For the Ta interstitial, at the boundary: in this narrow cell it can travel through its periodic image, by a closed row of displaced atoms or by leaving a part of itself behind, which is no lone defect's route. Such forms, and the hops whose proposed paths do so, were set aside, though one such form lies 0.49 eV lower in r²SCAN, at the relaxations' settings. ", "r²SCAN": -6.32, "PBEsol": -6.29, "RPBE": -5.69}, {"member": "(10-13) twin boundary", "r²SCAN": -7.08, "PBEsol": -6.71, "RPBE": -6.25}, {"member": "(11-21) twin boundary", "r²SCAN": -7.45, "PBEsol": -7.59, "RPBE": -7.01}, {"member": "(11-22) twin boundary", "r²SCAN": -10.55, "PBEsol": -10.26, "RPBE": -9.45}], "agreement": {"margin": 0.05, "all methods": {"on_each_member's_sign": {"agree": 8, "disagree": 0}, "on_each_pair's_order": {"agree": 27, "disagree": 0, "too_close_to_tell": 1}}, "PBEsol against r²SCAN": {"on_each_member's_sign": {"agree": 8, "disagree": 0}, "on_each_pair's_order": {"agree": 28, "disagree": 0}, "mean_difference": 0.0863, "mean_absolute_difference_as_percent_of_the_mean_size": 2.7, "mean_absolute_difference_in_changes_between_members_as_percent_of_their_mean_size": 5.4}, "RPBE against r²SCAN": {"on_each_member's_sign": {"agree": 8, "disagree": 0}, "on_each_pair's_order": {"agree": 27, "disagree": 0, "too_close_to_tell": 1}, "mean_difference": 0.624, "mean_absolute_difference_as_percent_of_the_mean_size": 10.6, "mean_absolute_difference_in_changes_between_members_as_percent_of_their_mean_size": 10.2}}}]}